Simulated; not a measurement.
{"material": "Pa-3 MgTe₂(100) on Pna2₁ CdP₂(010)", "family": "junctions of semiconductors and insulators", "design": {"substrate": "CdP2", "film": "MgTe2", "fit": 1}, "method": "One abrupt interface between two stoichiometric slabs in vacuum, at 0 K, with the film strained to the substrate. Indices are on the axes of each space group's standard setting. Each crystal was relaxed beforehand in r²SCAN+rVV10 in VASP. The learned potential PET-MAD ranked its faces and endings, and with D3 chose the arrangement, and but for magnetic metals and some other magnets set the film's thinning and inner displacements and each slab's far face, which DFT holds as they are. r²SCAN+rVV10 in our DFT code (PAW, 480 eV, dipole correction) relaxed up to 6 Å on each side of the interface, and the same atoms of each slab alone, for up to three pairs of endings. The values are those of the pair with the highest work of separation less the cost of its two cuts, which is the potential's less what the bare slabs gain in DFT. Band edges are those of the unstrained bulk crystals in HSE06, plus any spin–orbit shift from r²SCAN in VASP, lined up by the atoms' potentials in each slab's middle, and followed to the interface along any field there.", "check_against_measurements": {"summary": "The valence offsets were compared with published measurements on 103 pairs, whatever face was measured, and the conduction offsets on 40, many of them derived from measured gaps. They were 0.91 and 0.93 eV off (root mean square). Half of the valence offsets were within 0.38 eV, but 19 missed by over 1 eV, and the worst by 3.9 eV. Sorted afterwards, those with a face that is said to be made neutral by a partly filled plane, or with a warning of a field, did no better than predicting no change, and those with a gap of over 6 eV were about 1.2 eV off. The work and the dipole are unchecked. About a fifth of the library was added after this comparison: most of its magnets, ordered alloys and semimetals, every crystal of over 24 atoms, and those with Pr, Nd or a noble gas.", "properties": {"valence offset": {"bar": "missed, with a mean error in a change of 0.92 eV, against a bar of 0.35 and 1.76 for predicting no change", "least_change_taken_as_resolved": "0.95 eV"}, "conduction offset": {"bar": "missed, with a mean error in a change of 0.70 eV, against a bar of 0.35 and 1.42 for predicting no change", "least_change_taken_as_resolved": "0.95 eV"}}}, "warnings": ["Nothing tests how far the two crystals would react in time, or whether this interface could be grown. Other faces, endings or oxygen contents can give very different values."], "caution": "Some of these results are doubtful; see the notes after them.", "substrate": {"formula": "CdP2", "space_group": "Pna2_1", "lattice_lengths_A": [9.919, 5.402, 5.17], "face": "(010)", "cells_in_the_ending": 1, "outer_planes_before_relaxing": "Cd, P at 0.9 Å, P at 1.8 Å, CdP at 2.6 Å (the cut goes through a plane of P₂, and leaves it partly filled, with P)", "on_the_relaxed_bare_face": "each element's outermost atom lies at a depth of 0.0 Å for Cd and 0.3 Å for P", "hse06_gap_eV": 2.12, "r2scan_rvv10_gap_without_spin_orbit_coupling_eV": 1.6, "spin_orbit_coupling_included": true, "bare_ionisation_energy_eV": 4.51, "bare_electron_affinity_eV": 2.39}, "film": {"formula": "MgTe2", "space_group": "Pa-3", "lattice_lengths_A": [7.043, 7.043, 7.043], "face": "(100)", "cells_in_the_ending": 1, "outer_planes_before_relaxing": "Te₂, Mg₂ at 0.8 Å, Te₂ at 1.6 Å", "on_the_relaxed_bare_face": "each element's outermost atom lies at a depth of 0.0 Å for Te and 1.1 Å for Mg", "note": "The lattice lengths are the unstrained crystal's, and the bare levels the strained film's.", "hse06_gap_eV": 1.74, "r2scan_rvv10_gap_without_spin_orbit_coupling_eV": 1.33, "spin_orbit_coupling_included": true, "bare_ionisation_energy_eV": 5.53, "bare_electron_affinity_eV": 3.79}, "fit": "2 cells of MgTe₂(100) on 2 of CdP₂(010), with [01-1] along [100], in 102.6 Å² and 168 atoms; the film is strained by +3.8% and −0.4% in the plane and −0.9% along its normal", "values": {"valence_offset_eV": -0.13, "conduction_offset_eV": -0.51, "work_of_separation_J_per_m2": 0.52, "shortest_distance_across_A": 2.66, "interface_dipole_eV": 0.89, "alignment": "between types I and II, as the two valence edges are nearly level"}, "standard_errors": {}, "definitions": {"valence_offset_eV": "The film's valence edge less the substrate's.", "conduction_offset_eV": "The film's conduction edge less the substrate's.", "work_of_separation_J_per_m2": "The energy to part the interface into two relaxed slabs, with the film still strained.", "shortest_distance_across_A": "The shortest distance between an atom of the substrate and one of the film.", "interface_dipole_eV": "How far joining raises the film's levels against the substrate's, from where a common vacuum level puts them."}, "search": ["the learned potential PET-MAD, with D3's dispersion, relaxed 32 placings, and has a work of separation of 0.69 J/m² for this one", "CdP₂ ends, before relaxing and in one cell of its face, in Cd, P at 0.9 Å, P at 1.8 Å, CdP at 2.6 Å (the cut goes through a plane of P₂, and leaves it partly filled, with P)", "MgTe₂ ends, before relaxing and in one cell of its face, in Te₂, Mg₂ at 0.8 Å, Te₂ at 1.6 Å"], "other_endings": [], "bonding": "shortest distance across 2.66 Å (Mg–P, the film's atom first); contacts within 1.17 times their covalent radii and 0.7 Å of both atoms' shortest: Mg–P 1.9 per nm² at 2.66–2.74 Å, Te–Cd 4.9 per nm² at 2.78–2.94 Å", "structure": {"cell_A": [[0.0, 9.919, 0.0], [-10.34, 0.0, 0.0], [0.0, 0.0, 57.6]], "symbols": "Cd P P P Cd P P Cd P P Cd P P Cd P P Cd P P Cd P P Cd P P Cd P P Cd P P Cd P P Cd P P Cd P P P Cd Cd P P P Cd P P Cd P P Cd P P Cd P P Cd P P Cd P P Cd P P Cd P P Cd P P Cd P P Cd P P Cd P P P Cd Te Te Mg Mg Te Te Te Te Mg Mg Te Te Te Te Mg Mg Te Te Te Te Mg Mg Te Te Te Te Mg Mg Te Te Te Te Mg Mg Te Te Te Te Mg Mg Te Te Te Te Mg Mg Te Te Te Te Mg Mg Te Te Te Te Mg Mg Te Te Te Te Mg Mg Te Te Te Te Mg Mg Te Te Te Te Mg Mg Te Te Te Te Mg Mg Te Te", "substrate_atoms": 84, "positions_from_the_learned_potential_A": [[-5.3, 1.21, 7.01], [-2.01, 9.59, 7.43], [-3.31, 1.17, 8.49], [-0.75, 8.57, 8.89], [-2.78, 3.35, 9.66], [-4.47, 9.91, 9.94], [-4.5, 5.18, 10.05], [-2.53, 8.37, 10.76], [-0.75, 3.81, 11.11], [-3.4, 6.15, 11.66], [-5.18, 1.51, 11.91], [-1.83, 4.93, 12.62], [-1.81, 9.86, 12.84], [-5.17, 6.48, 13.52], [-3.38, 1.19, 13.74], [-0.79, 8.73, 14.38], [-2.58, 3.44, 14.6], [-4.4, 0.06, 15.29], [-4.4, 5.02, 15.54], [-2.58, 8.4, 16.22], [-0.79, 3.77, 16.44], [-3.38, 6.15, 17.08], [-5.17, 1.52, 17.3], [-1.81, 4.9, 17.99], [-1.81, 9.86, 18.24], [-5.17, 6.48, 18.92], [-3.38, 1.19, 19.15], [-0.79, 8.73, 19.78], [-2.58, 3.44, 20.0], [-4.43, 0.11, 20.7], [-4.41, 4.99, 20.88], [-2.6, 8.48, 21.65], [-0.81, 3.78, 21.82], [-3.31, 6.12, 22.37], [-5.12, 1.57, 22.85], [-1.92, 4.76, 23.41], [-1.91, 0.16, 23.58], [-5.33, 6.58, 23.82], [-3.47, 1.18, 24.79], [-0.81, 8.8, 24.88], [-4.37, 9.59, 26.08], [-2.23, 8.01, 26.84], [-0.13, 1.21, 7.01], [-7.18, 9.59, 7.43], [-8.48, 1.17, 8.49], [-5.92, 8.57, 8.89], [-7.95, 3.35, 9.66], [-9.64, 9.91, 9.94], [-9.67, 5.18, 10.05], [-7.7, 8.37, 10.76], [-5.92, 3.81, 11.11], [-8.57, 6.15, 11.66], [-0.01, 1.51, 11.91], [-7.0, 4.93, 12.62], [-6.98, 9.86, 12.84], [-10.34, 6.48, 13.52], [-8.55, 1.19, 13.74], [-5.96, 8.73, 14.38], [-7.75, 3.44, 14.6], [-9.57, 0.06, 15.29], [-9.57, 5.02, 15.54], [-7.75, 8.4, 16.22], [-5.96, 3.77, 16.44], [-8.55, 6.15, 17.08], [-10.34, 1.52, 17.3], [-6.98, 4.9, 17.99], [-6.98, 9.86, 18.24], [-10.34, 6.48, 18.92], [-8.55, 1.19, 19.15], [-5.96, 8.73, 19.78], [-7.75, 3.44, 20.0], [-9.6, 0.11, 20.7], [-9.56, 5.01, 20.88], [-7.79, 8.44, 21.63], [-5.97, 3.76, 21.84], [-8.48, 6.11, 22.4], [-10.22, 1.64, 22.85], [-7.08, 4.74, 23.44], [-7.02, 0.01, 23.61], [-0.1, 6.48, 23.99], [-8.44, 1.31, 24.7], [-6.06, 8.62, 25.04], [-9.54, 9.86, 25.98], [-8.18, 7.74, 26.34], [-7.06, 9.17, 50.5], [-8.28, 3.02, 50.59], [-4.54, 0.36, 49.47], [-9.52, 0.59, 49.52], [-1.88, 1.84, 49.06], [-0.74, 7.96, 49.08], [-8.41, 0.43, 46.96], [-9.57, 4.21, 46.9], [-1.77, 7.88, 46.26], [-1.84, 2.87, 46.25], [-0.38, 0.44, 45.43], [-9.58, 6.55, 45.45], [-6.99, 9.03, 43.51], [-8.13, 2.92, 43.53], [-4.41, 0.44, 42.74], [-9.58, 0.44, 42.73], [-1.82, 1.78, 41.96], [-0.68, 7.88, 41.94], [-8.44, 0.44, 40.04], [-9.58, 4.26, 40.02], [-1.82, 7.88, 39.24], [-1.82, 2.92, 39.24], [-0.38, 0.44, 38.45], [-9.58, 6.55, 38.47], [-6.99, 9.03, 36.53], [-8.13, 2.92, 36.55], [-4.41, 0.44, 35.76], [-9.58, 0.44, 35.75], [-1.82, 1.78, 34.98], [-0.68, 7.88, 34.96], [-8.44, 0.44, 33.06], [-9.58, 4.26, 33.04], [-1.88, 7.91, 32.18], [-1.86, 2.85, 32.29], [-0.32, 0.43, 31.36], [-9.58, 6.62, 31.59], [-7.1, 9.04, 29.44], [-7.94, 2.79, 29.47], [-4.46, 0.45, 28.69], [-9.67, 0.66, 28.55], [-1.85, 1.92, 27.9], [-0.07, 5.94, 26.77], [-1.89, 4.21, 50.5], [-3.11, 7.98, 50.59], [-9.71, 5.32, 49.47], [-4.35, 5.55, 49.52], [-7.05, 6.8, 49.06], [-5.91, 3.0, 49.08], [-3.24, 5.38, 46.96], [-4.4, 9.17, 46.9], [-6.94, 2.93, 46.26], [-7.01, 7.83, 46.25], [-5.55, 5.4, 45.43], [-4.41, 1.59, 45.45], [-1.82, 4.07, 43.51], [-2.96, 7.88, 43.53], [-9.58, 5.4, 42.74], [-4.41, 5.4, 42.73], [-6.99, 6.74, 41.96], [-5.85, 2.92, 41.94], [-3.27, 5.4, 40.04], [-4.41, 9.22, 40.02], [-6.99, 2.92, 39.24], [-6.99, 7.88, 39.24], [-5.55, 5.4, 38.45], [-4.41, 1.59, 38.47], [-1.82, 4.07, 36.53], [-2.96, 7.88, 36.55], [-9.58, 5.4, 35.76], [-4.41, 5.4, 35.75], [-6.99, 6.74, 34.98], [-5.85, 2.92, 34.96], [-3.27, 5.4, 33.06], [-4.41, 9.22, 33.04], [-6.99, 2.88, 32.28], [-6.96, 7.97, 32.26], [-5.63, 5.41, 31.63], [-4.43, 1.57, 31.47], [-1.75, 4.01, 29.7], [-3.03, 7.94, 29.49], [-9.37, 5.21, 29.16], [-4.23, 5.37, 29.22], [-6.76, 6.46, 28.4], [-5.65, 3.06, 27.92]], "relaxed_positions_A": [[-5.3, 1.21, 7.01], [-2.01, 9.59, 7.43], [-3.31, 1.17, 8.49], [-0.75, 8.57, 8.89], [-2.78, 3.35, 9.66], [-4.47, 9.91, 9.94], [-4.5, 5.18, 10.05], [-2.53, 8.37, 10.76], [-0.75, 3.81, 11.11], [-3.4, 6.15, 11.66], [-5.18, 1.51, 11.91], [-1.83, 4.93, 12.62], [-1.81, 9.86, 12.84], [-5.17, 6.48, 13.52], [-3.38, 1.19, 13.74], [-0.79, 8.73, 14.38], [-2.58, 3.44, 14.6], [-4.4, 0.06, 15.29], [-4.4, 5.02, 15.54], [-2.58, 8.4, 16.22], [-0.79, 3.77, 16.44], [-3.38, 6.15, 17.08], [-5.17, 1.52, 17.3], [-1.81, 4.9, 17.99], [-1.81, 9.86, 18.24], [-5.17, 6.48, 18.92], [-3.38, 1.19, 19.15], [-0.79, 8.73, 19.78], [-2.58, 3.44, 20.0], [-4.43, 0.1, 20.7], [-4.41, 5.01, 20.9], [-2.61, 8.44, 21.6], [-0.81, 3.79, 21.83], [-3.32, 6.13, 22.42], [-5.17, 1.57, 22.8], [-1.92, 4.75, 23.44], [-1.94, 0.19, 23.6], [-5.36, 6.56, 23.86], [-3.53, 1.09, 24.77], [-0.79, 8.81, 24.86], [-4.32, 9.46, 26.12], [-2.13, 7.93, 26.87], [-0.13, 1.21, 7.01], [-7.18, 9.59, 7.43], [-8.48, 1.17, 8.49], [-5.92, 8.57, 8.89], [-7.95, 3.35, 9.66], [-9.64, 9.91, 9.94], [-9.67, 5.18, 10.05], [-7.7, 8.37, 10.76], [-5.92, 3.81, 11.11], [-8.57, 6.15, 11.66], [-0.01, 1.51, 11.91], [-7.0, 4.93, 12.62], [-6.98, 9.86, 12.84], [-10.34, 6.48, 13.52], [-8.55, 1.19, 13.74], [-5.96, 8.73, 14.38], [-7.75, 3.44, 14.6], [-9.57, 0.06, 15.29], [-9.57, 5.02, 15.54], [-7.75, 8.4, 16.22], [-5.96, 3.77, 16.44], [-8.55, 6.15, 17.08], [-10.34, 1.52, 17.3], [-6.98, 4.9, 17.99], [-6.98, 9.86, 18.24], [-10.34, 6.48, 18.92], [-8.55, 1.19, 19.15], [-5.96, 8.73, 19.78], [-7.75, 3.44, 20.0], [-9.59, 0.09, 20.72], [-9.56, 5.01, 20.89], [-7.77, 8.43, 21.6], [-5.98, 3.77, 21.86], [-8.47, 6.12, 22.41], [-10.2, 1.65, 22.82], [-7.1, 4.72, 23.47], [-7.03, 0.01, 23.62], [-0.11, 6.49, 23.94], [-8.43, 1.32, 24.72], [-6.11, 8.62, 25.09], [-9.57, 9.91, 26.0], [-8.26, 7.71, 26.29], [-7.07, 9.15, 50.52], [-8.28, 2.99, 50.61], [-4.54, 0.33, 49.5], [-9.53, 0.56, 49.54], [-1.88, 1.81, 49.08], [-0.75, 7.93, 49.11], [-8.41, 0.4, 46.98], [-9.57, 4.18, 46.92], [-1.77, 7.86, 46.28], [-1.84, 2.84, 46.27], [-0.38, 0.42, 45.45], [-9.58, 6.52, 45.47], [-7.0, 9.0, 43.53], [-8.14, 2.89, 43.55], [-4.41, 0.41, 42.76], [-9.58, 0.41, 42.75], [-1.83, 1.75, 41.98], [-0.69, 7.85, 41.96], [-8.44, 0.41, 40.06], [-9.58, 4.23, 40.04], [-1.83, 7.85, 39.27], [-1.82, 2.89, 39.26], [-0.38, 0.42, 38.47], [-9.58, 6.52, 38.49], [-7.0, 9.0, 36.55], [-8.14, 2.89, 36.57], [-4.41, 0.41, 35.78], [-9.58, 0.41, 35.78], [-1.83, 1.75, 35.0], [-0.69, 7.85, 34.98], [-8.44, 0.41, 33.08], [-9.58, 4.23, 33.07], [-1.88, 7.88, 32.21], [-1.85, 2.83, 32.3], [-0.32, 0.4, 31.39], [-9.58, 6.59, 31.6], [-7.11, 9.01, 29.44], [-7.96, 2.78, 29.49], [-4.46, 0.4, 28.72], [-9.66, 0.64, 28.57], [-1.88, 1.82, 27.91], [-0.09, 5.82, 26.73], [-1.9, 4.19, 50.52], [-3.11, 7.95, 50.61], [-9.71, 5.29, 49.5], [-4.36, 5.52, 49.54], [-7.05, 6.77, 49.08], [-5.92, 2.97, 49.11], [-3.24, 5.36, 46.98], [-4.4, 9.14, 46.92], [-6.94, 2.9, 46.28], [-7.01, 7.8, 46.27], [-5.55, 5.38, 45.45], [-4.41, 1.56, 45.47], [-1.83, 4.04, 43.53], [-2.97, 7.85, 43.55], [-9.58, 5.37, 42.76], [-4.41, 5.37, 42.75], [-7.0, 6.71, 41.98], [-5.86, 2.89, 41.96], [-3.27, 5.37, 40.06], [-4.41, 9.19, 40.04], [-7.0, 2.89, 39.27], [-6.99, 7.85, 39.26], [-5.55, 5.38, 38.47], [-4.41, 1.56, 38.49], [-1.83, 4.04, 36.55], [-2.97, 7.85, 36.57], [-9.58, 5.37, 35.78], [-4.41, 5.37, 35.78], [-7.0, 6.71, 35.0], [-5.86, 2.89, 34.98], [-3.27, 5.37, 33.08], [-4.41, 9.19, 33.07], [-6.98, 2.84, 32.3], [-6.97, 7.93, 32.28], [-5.62, 5.36, 31.63], [-4.42, 1.53, 31.48], [-1.74, 3.96, 29.65], [-3.02, 7.88, 29.5], [-9.32, 5.22, 29.15], [-4.24, 5.28, 29.2], [-6.73, 6.47, 28.34], [-5.69, 2.98, 27.89]], "largest_force_eV_per_A": 0.068}, "notes_on_the_results": {"warnings": ["CdP₂'s bare levels, and so the dipole, are those of its partly filled plane, and may be far from a real surface's. So may the line-up, where the crystals hardly bond.", "The joined cell has rearranged, moving an atom of Te in MgTe₂ by 2.5 Å, and another search could end elsewhere.", "The crystals have begun to react or mix, and the values include that. These atoms have lost at least half of their shortest bonds to their own crystal, and are bonded to the other: 1 Te of MgTe₂ (from Mg to Cd)."]}, "run_times": ["structure search with the learned potential PET-MAD and D3 (168 atoms): 467 s on 16 vCPUs (AMD EPYC).", "r²SCAN+rVV10 potentials and edges of a bulk crystal in our DFT code, 2 runs (12 atoms): 6 to 7 s each on 16 vCPUs (AMD EPYC).", "HSE06 band edges of a bulk crystal in our DFT code, 2 runs (12 atoms): 13 to 18 s each on 16 vCPUs (AMD EPYC).", "r²SCAN+rVV10 relaxation of a slab in our DFT code, 3 runs (84 to 168 atoms): 44 to 510 s each on 16 vCPUs (AMD EPYC, Intel Xeon).", "r²SCAN+rVV10 single point of a slab in our DFT code, 3 runs (84 to 168 atoms): 58 to 284 s each on 16 vCPUs (AMD EPYC, Intel Xeon)."]}